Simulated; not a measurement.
{"material": "Pnma PbCl₂(100) on Pnma Ca₃SiO(100)", "family": "junctions of semiconductors and insulators", "design": {"substrate": "Ca3SiO", "film": "PbCl2", "fit": 1}, "method": "One abrupt interface between two stoichiometric slabs in vacuum, at 0 K, with the film strained to the substrate. Indices are on the axes of each space group's standard setting. Each crystal was relaxed beforehand in r²SCAN+rVV10 in VASP. The learned potential PET-MAD ranked its faces and endings, and with D3 chose the arrangement, and but for magnetic metals and some other magnets set the film's thinning and inner displacements and each slab's far face, which DFT holds as they are. r²SCAN+rVV10 in our DFT code (PAW, 480 eV, dipole correction) relaxed up to 6 Å on each side of the interface, and the same atoms of each slab alone, for up to three pairs of endings. The values are those of the pair with the highest work of separation less the cost of its two cuts, which is the potential's less what the bare slabs gain in DFT. Band edges are those of the unstrained bulk crystals in HSE06, plus any spin–orbit shift, lined up by the atoms' potentials in each slab's middle, and followed to the interface along any field there. The spin–orbit shifts of PbCl₂ are HSE06's own, on that build. They're how far the whole zone's edges move, against the mean potential, when the coupling is turned on.", "check_against_measurements": {"summary": "The valence offsets were compared with published measurements on 103 pairs, whatever face was measured, and the conduction offsets on 40, many of them derived from measured gaps. They were 0.91 and 0.93 eV off (root mean square). Half of the valence offsets were within 0.38 eV, but 19 missed by over 1 eV, and the worst by 3.9 eV. Sorted afterwards, those with a face that is said to be made neutral by a partly filled plane, or with a warning of a field, did no better than predicting no change, and those with a gap of over 6 eV were about 1.2 eV off. The work and the dipole are unchecked. About a fifth of the library was added after this comparison: most of its magnets, ordered alloys and semimetals, every crystal of over 24 atoms, and those with Pr, Nd or a noble gas.", "properties": {"valence offset": {"bar": "missed, with a mean error in a change of 0.92 eV, against a bar of 0.35 and 1.76 for predicting no change", "least_change_taken_as_resolved": "0.95 eV"}, "conduction offset": {"bar": "missed, with a mean error in a change of 0.70 eV, against a bar of 0.35 and 1.42 for predicting no change", "least_change_taken_as_resolved": "0.95 eV"}}}, "warnings": ["Nothing tests how far the two crystals would react in time, or whether this interface could be grown. Other faces, endings or oxygen contents can give very different values."], "caution": "Some of these results are doubtful; see the notes after them.", "substrate": {"formula": "Ca3SiO", "space_group": "Pnma", "lattice_lengths_A": [6.632, 9.374, 6.652], "face": "(100)", "cells_in_the_ending": 1, "outer_planes_before_relaxing": "Ca₂, Ca₂Si₂O₂ at 1.6 Å (the cut goes through a plane of Ca₄, and leaves it partly filled, with Ca₂)", "on_the_relaxed_bare_face": "each element's outermost atom lies at a depth of 0.0 Å for Ca, 1.2 Å for O and 1.4 Å for Si", "hse06_gap_eV": 0.55, "r2scan_rvv10_gap_without_spin_orbit_coupling_eV": 0.27, "spin_orbit_coupling_included": false, "bare_ionisation_energy_eV": 1.94, "bare_electron_affinity_eV": 1.39}, "film": {"formula": "PbCl2", "space_group": "Pnma", "lattice_lengths_A": [7.567, 4.524, 9.055], "face": "(100)", "cells_in_the_ending": 1, "outer_planes_before_relaxing": "Cl, Cl at 1.2 Å, Pb₂ at 2.1 Å, Cl at 2.9 Å", "on_the_relaxed_bare_face": "each element's outermost atom lies at a depth of 0.0 Å for Cl and 1.7 Å for Pb", "note": "The lattice lengths are the unstrained crystal's, and the bare levels the strained film's.", "hse06_gap_eV": 4.14, "r2scan_rvv10_gap_without_spin_orbit_coupling_eV": 4.26, "spin_orbit_coupling_included": true, "bare_ionisation_energy_eV": 8.32, "bare_electron_affinity_eV": 4.18}, "fit": "3 cells of PbCl₂(100) on 2 of Ca₃SiO(100), with [001] along [010], in 124.7 Å² and 230 atoms; the film is strained by +3.5% and −2.0% in the plane and −0.1% along its normal", "values": {"valence_offset_eV": null, "conduction_offset_eV": null, "work_of_separation_J_per_m2": null, "shortest_distance_across_A": null, "interface_dipole_eV": null, "alignment": null}, "standard_errors": {"valence_offset_eV": null, "conduction_offset_eV": null}, "definitions": {"valence_offset_eV": "The film's valence edge less the substrate's.", "conduction_offset_eV": "The film's conduction edge less the substrate's.", "work_of_separation_J_per_m2": "The energy to part the interface into two relaxed slabs, with the film still strained.", "shortest_distance_across_A": "The shortest distance between an atom of the substrate and one of the film.", "interface_dipole_eV": "How far joining raises the film's levels against the substrate's, from where a common vacuum level puts them.", "standard_errors": "Rough allowances for tied endings, a field in a slab, charge in r²SCAN's bands or a semimetal's gap on the k-mesh. They aren't statistical, and leave out the method's own error."}, "search": ["Ca₃SiO ends, before relaxing and in one cell of its face, in Ca₂, Ca₂Si₂O₂ at 1.6 Å (the cut goes through a plane of Ca₄, and leaves it partly filled, with Ca₂)", "PbCl₂ ends, before relaxing and in one cell of its face, in Cl, Cl at 1.2 Å, Pb₂ at 2.1 Å, Cl at 2.9 Å"], "other_endings": null, "bonding": null, "structure": {"cell_A": [[0.0, 9.374, 0.0], [-13.304, 0.0, 0.0], [0.0, 0.0, 57.6]], "symbols": "Ca Ca Si Ca O O Ca Si Ca Ca Ca Ca Si Ca O O Ca Si Ca Ca Ca Ca Si Ca O O Ca Si Ca Ca Ca Ca Si Ca O O Ca Si Ca Ca Ca Ca Si Ca O O Ca Si Ca Ca Ca Ca Si Ca O O Ca Si Ca Ca Ca Ca Si Ca O O Ca Si Ca Ca Ca Ca Si Ca O O Ca Si Ca Ca Ca Ca Si Ca O O Ca Si Ca Ca Ca Ca Si Ca O O Ca Si Ca Ca Ca Ca Si Ca O O Ca Si Ca Ca Ca Ca Si Ca O O Ca Si Ca Ca Ca Ca Si Ca O O Ca Si Ca Ca Ca Ca Si Ca O O Ca Si Ca Ca Cl Cl Pb Pb Cl Cl Cl Cl Pb Pb Cl Cl Cl Cl Pb Pb Cl Cl Cl Cl Pb Pb Cl Cl Cl Cl Pb Pb Cl Cl Cl Cl Pb Pb Cl Cl Cl Cl Pb Pb Cl Cl Cl Cl Pb Pb Cl Cl Cl Cl Pb Pb Cl Cl Cl Cl Pb Pb Cl Cl Cl Cl Pb Pb Cl Cl Cl Cl Pb Pb Cl Cl Cl Cl Pb Pb Cl Cl Cl Cl Pb Pb Cl Cl Cl Cl Pb Pb Cl Cl", "substrate_atoms": 140, "positions_from_the_learned_potential_A": [[-1.17, 0.03, 7.17], [-1.17, 4.66, 7.17], [-6.8, 7.04, 8.56], [-3.56, 2.35, 8.3], [-3.15, 4.66, 8.37], [-3.15, 0.02, 8.38], [-3.31, 7.03, 8.41], [-0.09, 2.34, 8.61], [-5.14, 9.28, 9.82], [-5.14, 4.78, 9.82], [-1.83, 0.14, 10.25], [-1.83, 4.54, 10.25], [-3.37, 7.03, 11.69], [-6.42, 2.34, 11.73], [-6.66, 4.68, 11.73], [-6.66, 0.0, 11.73], [-0.17, 7.03, 11.7], [-3.36, 2.34, 11.77], [-4.95, 9.22, 13.31], [-4.95, 4.84, 13.31], [-1.62, 0.16, 13.4], [-1.62, 4.53, 13.4], [-6.65, 7.03, 15.0], [-3.54, 2.34, 15.01], [-3.33, 4.69, 15.01], [-3.33, 0.0, 15.01], [-3.11, 7.03, 15.01], [-0.0, 2.34, 15.03], [-5.03, 9.22, 16.63], [-5.03, 4.84, 16.63], [-1.71, 0.16, 16.71], [-1.71, 4.53, 16.71], [-3.33, 7.03, 18.31], [-6.43, 2.34, 18.33], [-6.65, 4.69, 18.33], [-6.65, 0.0, 18.33], [-0.22, 7.03, 18.33], [-3.32, 2.34, 18.34], [-4.95, 9.22, 19.94], [-4.95, 4.84, 19.94], [-1.62, 0.16, 20.03], [-1.62, 4.53, 20.03], [-6.65, 7.03, 21.63], [-3.54, 2.34, 21.64], [-3.33, 4.69, 21.64], [-3.33, 0.0, 21.64], [-3.11, 7.03, 21.65], [-0.0, 2.34, 21.66], [-5.03, 9.22, 23.26], [-5.03, 4.84, 23.26], [-1.71, 0.16, 23.35], [-1.71, 4.53, 23.35], [-3.32, 7.03, 24.8], [-6.53, 2.34, 25.0], [-6.64, 4.68, 24.91], [-6.64, 9.37, 24.9], [-0.22, 7.03, 24.94], [-3.33, 2.35, 24.87], [-4.78, 9.27, 26.46], [-4.8, 4.8, 26.5], [-1.45, 0.08, 26.87], [-1.45, 4.59, 26.85], [-6.5, 7.04, 28.0], [-3.17, 2.38, 28.43], [-3.37, 4.7, 28.23], [-3.37, 9.37, 28.22], [-2.93, 6.99, 28.43], [-13.1, 2.33, 27.97], [-5.17, 9.27, 29.64], [-5.36, 4.77, 29.76], [-7.83, 0.03, 7.17], [-7.82, 4.66, 7.17], [-0.15, 7.04, 8.56], [-10.21, 2.35, 8.3], [-9.8, 4.66, 8.37], [-9.8, 0.02, 8.38], [-9.96, 7.03, 8.41], [-6.74, 2.34, 8.61], [-11.79, 9.28, 9.82], [-11.79, 4.78, 9.82], [-8.48, 0.14, 10.25], [-8.48, 4.54, 10.25], [-10.02, 7.03, 11.69], [-13.07, 2.34, 11.73], [-0.01, 4.68, 11.73], [-0.01, 0.0, 11.73], [-6.82, 7.03, 11.7], [-10.01, 2.34, 11.77], [-11.6, 9.22, 13.31], [-11.6, 4.84, 13.31], [-8.27, 0.16, 13.4], [-8.27, 4.53, 13.4], [-13.3, 7.03, 15.0], [-10.2, 2.34, 15.01], [-9.98, 4.69, 15.01], [-9.98, 0.0, 15.01], [-9.76, 7.03, 15.01], [-6.65, 2.34, 15.03], [-11.68, 9.22, 16.63], [-11.68, 4.84, 16.63], [-8.36, 0.16, 16.71], [-8.36, 4.53, 16.71], [-9.98, 7.03, 18.31], [-13.09, 2.34, 18.33], [0.0, 4.69, 18.33], [0.0, 0.0, 18.33], [-6.87, 7.03, 18.33], [-9.98, 2.34, 18.34], [-11.6, 9.22, 19.94], [-11.6, 4.84, 19.94], [-8.27, 0.16, 20.03], [-8.27, 4.53, 20.03], [-13.3, 7.03, 21.63], [-10.2, 2.34, 21.64], [-9.98, 4.69, 21.64], [-9.98, 0.0, 21.64], [-9.76, 7.03, 21.65], [-6.65, 2.34, 21.66], [-11.68, 9.22, 23.26], [-11.68, 4.84, 23.26], [-8.36, 0.16, 23.35], [-8.36, 4.53, 23.35], [-9.95, 7.04, 24.79], [-13.11, 2.34, 24.96], [-13.29, 4.69, 24.89], [-13.29, 9.37, 24.88], [-6.85, 7.03, 24.96], [-9.96, 2.35, 24.86], [-11.45, 9.21, 26.5], [-11.44, 4.85, 26.47], [-8.11, 0.02, 26.92], [-8.11, 4.65, 26.91], [-13.18, 7.04, 27.97], [-9.89, 2.34, 28.31], [-10.05, 4.72, 28.23], [-10.06, 9.34, 28.27], [-9.68, 7.03, 28.59], [-6.48, 2.3, 28.09], [-12.04, 0.03, 29.75], [-12.04, 4.67, 29.67], [-2.92, 6.99, 50.43], [-0.71, 0.46, 49.55], [-0.69, 6.94, 48.74], [-2.94, 1.86, 48.32], [-2.93, 4.76, 47.81], [-2.93, 8.8, 46.83], [-0.71, 2.35, 46.42], [-0.71, 6.29, 45.55], [-0.72, 9.36, 44.84], [-2.93, 4.67, 44.66], [-2.93, 1.61, 43.94], [-2.93, 7.05, 43.02], [-0.71, 4.07, 42.7], [-0.71, 0.14, 41.78], [-0.71, 6.45, 41.06], [-2.93, 1.76, 40.88], [-2.93, 4.83, 40.16], [-2.93, 8.76, 39.23], [-0.71, 2.36, 38.92], [-0.71, 6.29, 38.0], [-0.72, 9.36, 37.28], [-2.93, 4.72, 37.26], [-2.82, 1.67, 36.37], [-2.52, 7.57, 35.34], [-0.68, 4.27, 35.15], [-0.09, 0.32, 32.37], [-0.57, 6.78, 33.64], [-2.87, 2.47, 33.59], [-3.76, 7.11, 31.0], [-0.38, 4.21, 31.81], [-7.35, 6.99, 50.43], [-5.14, 0.46, 49.55], [-5.13, 6.94, 48.74], [-7.37, 1.86, 48.32], [-7.37, 4.76, 47.81], [-7.37, 8.8, 46.83], [-5.15, 2.35, 46.42], [-5.15, 6.29, 45.55], [-5.15, 9.36, 44.84], [-7.37, 4.67, 44.66], [-7.37, 1.61, 43.94], [-7.36, 7.05, 43.02], [-5.15, 4.07, 42.7], [-5.15, 0.14, 41.78], [-5.15, 6.45, 41.06], [-7.37, 1.76, 40.88], [-7.36, 4.83, 40.16], [-7.37, 8.76, 39.23], [-5.15, 2.36, 38.92], [-5.15, 6.29, 38.0], [-5.15, 9.36, 37.28], [-7.54, 4.61, 37.11], [-7.38, 1.54, 36.33], [-7.36, 7.23, 35.61], [-4.44, 4.33, 34.67], [-5.02, 0.7, 33.94], [-5.62, 7.32, 33.21], [-7.45, 0.83, 32.32], [-6.98, 5.01, 32.01], [-4.12, 2.4, 31.01], [-11.79, 6.99, 50.43], [-9.58, 0.46, 49.55], [-9.56, 6.94, 48.74], [-11.81, 1.86, 48.32], [-11.8, 4.76, 47.81], [-11.8, 8.8, 46.83], [-9.58, 2.35, 46.42], [-9.58, 6.29, 45.55], [-9.59, 9.36, 44.84], [-11.8, 4.67, 44.66], [-11.8, 1.61, 43.94], [-11.8, 7.05, 43.02], [-9.58, 4.07, 42.7], [-9.58, 0.14, 41.78], [-9.58, 6.45, 41.06], [-11.8, 1.76, 40.88], [-11.8, 4.83, 40.16], [-11.8, 8.76, 39.23], [-9.58, 2.36, 38.92], [-9.58, 6.29, 38.0], [-9.59, 9.36, 37.28], [-11.78, 4.68, 37.16], [-11.92, 1.59, 36.28], [-11.93, 7.26, 35.43], [-9.75, 4.16, 35.12], [-9.8, 0.36, 33.88], [-8.85, 7.09, 33.09], [-11.79, 2.41, 33.48], [-10.96, 7.03, 31.03], [-10.49, 2.37, 30.97]], "relaxed_positions_A": [[-1.17, 0.03, 7.17], [-1.17, 4.66, 7.17], [-6.8, 7.04, 8.56], [-3.56, 2.35, 8.3], [-3.15, 4.66, 8.37], [-3.15, 0.02, 8.38], [-3.31, 7.03, 8.41], [-0.09, 2.34, 8.61], [-5.14, 9.28, 9.82], [-5.14, 4.78, 9.82], [-1.83, 0.14, 10.25], [-1.83, 4.54, 10.25], [-3.37, 7.03, 11.69], [-6.42, 2.34, 11.73], [-6.66, 4.68, 11.73], [-6.66, 0.0, 11.73], [-0.17, 7.03, 11.7], [-3.36, 2.34, 11.77], [-4.95, 9.22, 13.31], [-4.95, 4.84, 13.31], [-1.62, 0.16, 13.4], [-1.62, 4.53, 13.4], [-6.65, 7.03, 15.0], [-3.54, 2.34, 15.01], [-3.33, 4.69, 15.01], [-3.33, 0.0, 15.01], [-3.11, 7.03, 15.01], [-0.0, 2.34, 15.03], [-5.03, 9.22, 16.63], [-5.03, 4.84, 16.63], [-1.71, 0.16, 16.71], [-1.71, 4.53, 16.71], [-3.33, 7.03, 18.31], [-6.43, 2.34, 18.33], [-6.65, 4.69, 18.33], [-6.65, 0.0, 18.33], [-0.22, 7.03, 18.33], [-3.32, 2.34, 18.34], [-4.95, 9.22, 19.94], [-4.95, 4.84, 19.94], [-1.62, 0.16, 20.03], [-1.62, 4.53, 20.03], [-6.65, 7.03, 21.63], [-3.54, 2.34, 21.64], [-3.33, 4.69, 21.64], [-3.33, 0.0, 21.64], [-3.11, 7.03, 21.65], [-0.0, 2.34, 21.66], [-5.03, 9.22, 23.26], [-5.03, 4.84, 23.26], [-1.71, 0.16, 23.35], [-1.71, 4.53, 23.35], [-3.32, 7.04, 24.86], [-6.56, 2.33, 25.01], [-6.65, 4.71, 24.97], [-6.64, 9.36, 24.95], [-0.16, 7.04, 24.89], [-3.34, 2.36, 24.9], [-4.79, 9.32, 26.54], [-4.79, 4.77, 26.49], [-1.46, 0.03, 26.79], [-1.47, 4.7, 26.76], [-6.41, 7.06, 28.13], [-3.0, 2.43, 28.29], [-3.37, 4.73, 28.22], [-3.26, 9.42, 28.23], [-2.95, 7.02, 28.47], [-13.08, 2.34, 27.88], [-4.76, 9.57, 29.89], [-5.33, 4.6, 29.75], [-7.83, 0.03, 7.17], [-7.82, 4.66, 7.17], [-0.15, 7.04, 8.56], [-10.21, 2.35, 8.3], [-9.8, 4.66, 8.37], [-9.8, 0.02, 8.38], [-9.96, 7.03, 8.41], [-6.74, 2.34, 8.61], [-11.79, 9.28, 9.82], [-11.79, 4.78, 9.82], [-8.48, 0.14, 10.25], [-8.48, 4.54, 10.25], [-10.02, 7.03, 11.69], [-13.07, 2.34, 11.73], [-0.01, 4.68, 11.73], [-0.01, 0.0, 11.73], [-6.82, 7.03, 11.7], [-10.01, 2.34, 11.77], [-11.6, 9.22, 13.31], [-11.6, 4.84, 13.31], [-8.27, 0.16, 13.4], [-8.27, 4.53, 13.4], [-13.3, 7.03, 15.0], [-10.2, 2.34, 15.01], [-9.98, 4.69, 15.01], [-9.98, 0.0, 15.01], [-9.76, 7.03, 15.01], [-6.65, 2.34, 15.03], [-11.68, 9.22, 16.63], [-11.68, 4.84, 16.63], [-8.36, 0.16, 16.71], [-8.36, 4.53, 16.71], [-9.98, 7.03, 18.31], [-13.09, 2.34, 18.33], [0.0, 4.69, 18.33], [0.0, 0.0, 18.33], [-6.87, 7.03, 18.33], [-9.98, 2.34, 18.34], [-11.6, 9.22, 19.94], [-11.6, 4.84, 19.94], [-8.27, 0.16, 20.03], [-8.27, 4.53, 20.03], [-13.3, 7.03, 21.63], [-10.2, 2.34, 21.64], [-9.98, 4.69, 21.64], [-9.98, 0.0, 21.64], [-9.76, 7.03, 21.65], [-6.65, 2.34, 21.66], [-11.68, 9.22, 23.26], [-11.68, 4.84, 23.26], [-8.36, 0.16, 23.35], [-8.36, 4.53, 23.35], [-9.93, 7.03, 24.85], [-13.16, 2.35, 24.92], [-13.3, 4.7, 24.88], [-13.29, 9.37, 24.88], [-6.82, 7.04, 24.96], [-9.95, 2.35, 24.9], [-11.48, 9.29, 26.49], [-11.47, 4.78, 26.47], [-8.15, -0.02, 26.93], [-8.18, 4.69, 26.9], [-13.14, 7.04, 27.92], [-9.87, 2.34, 28.32], [-10.08, 4.7, 28.24], [-10.13, 9.36, 28.28], [-9.95, 7.02, 28.58], [-6.4, 2.26, 28.06], [-12.08, 0.11, 29.74], [-12.12, 4.57, 29.66], [-2.85, 7.02, 50.21], [-0.64, 0.49, 49.33], [-0.62, 6.97, 48.52], [-2.86, 1.89, 48.1], [-2.86, 4.79, 47.59], [-2.86, 8.83, 46.61], [-0.64, 2.38, 46.2], [-0.64, 6.32, 45.33], [-0.64, 9.39, 44.62], [-2.86, 4.7, 44.44], [-2.86, 1.64, 43.72], [-2.86, 7.08, 42.8], [-0.64, 4.1, 42.48], [-0.64, 0.17, 41.56], [-0.64, 6.48, 40.84], [-2.86, 1.79, 40.66], [-2.86, 4.86, 39.94], [-2.86, 8.79, 39.01], [-0.64, 2.39, 38.7], [-0.64, 6.32, 37.78], [-0.64, 9.39, 37.06], [-2.87, 4.85, 36.85], [-2.79, 1.7, 36.27], [-2.54, 7.47, 35.24], [-0.61, 4.23, 35.01], [-0.1, 0.3, 32.45], [-0.62, 6.72, 33.3], [-2.66, 2.3, 33.5], [-3.18, 7.38, 31.17], [-0.47, 4.18, 31.78], [-7.28, 7.02, 50.21], [-5.07, 0.49, 49.33], [-5.05, 6.97, 48.52], [-7.3, 1.89, 48.1], [-7.3, 4.79, 47.59], [-7.29, 8.83, 46.61], [-5.07, 2.38, 46.2], [-5.08, 6.32, 45.33], [-5.08, 9.39, 44.62], [-7.29, 4.7, 44.44], [-7.3, 1.64, 43.72], [-7.29, 7.08, 42.8], [-5.08, 4.1, 42.48], [-5.08, 0.17, 41.56], [-5.07, 6.48, 40.84], [-7.29, 1.79, 40.66], [-7.29, 4.86, 39.94], [-7.3, 8.79, 39.01], [-5.08, 2.39, 38.7], [-5.08, 6.32, 37.78], [-5.08, 9.39, 37.06], [-7.45, 4.77, 36.74], [-7.29, 1.58, 36.15], [-7.32, 7.27, 35.35], [-4.27, 4.32, 34.39], [-4.83, 0.65, 33.67], [-5.46, 7.34, 32.92], [-7.45, -1.23, 30.47], [-6.91, 4.97, 31.97], [-3.77, 2.58, 30.91], [-11.72, 7.02, 50.21], [-9.51, 0.49, 49.33], [-9.49, 6.97, 48.52], [-11.73, 1.89, 48.1], [-11.73, 4.79, 47.59], [-11.73, 8.83, 46.61], [-9.51, 2.38, 46.2], [-9.51, 6.32, 45.33], [-9.51, 9.39, 44.62], [-11.73, 4.7, 44.44], [-11.73, 1.64, 43.72], [-11.73, 7.08, 42.8], [-9.51, 4.1, 42.48], [-9.51, 0.17, 41.56], [-9.51, 6.48, 40.84], [-11.73, 1.79, 40.66], [-11.73, 4.86, 39.94], [-11.73, 8.79, 39.01], [-9.51, 2.39, 38.7], [-9.51, 6.32, 37.78], [-9.51, 9.39, 37.06], [-11.75, 4.79, 36.9], [-11.81, 1.65, 36.22], [-11.93, 7.21, 35.19], [-9.67, 4.19, 34.9], [-9.72, 0.27, 33.77], [-9.13, 7.01, 32.82], [-11.56, 2.27, 33.48], [-11.41, 6.93, 31.12], [-10.52, 2.43, 30.92]], "largest_force_eV_per_A": 0.059}, "notes_on_the_results": {"warnings": ["Ca₃SiO's bare levels, and so the dipole, are those of its partly filled plane, and may be far from a real surface's. So may the line-up, where the crystals hardly bond.", "The slab of PbCl₂ carries a field. The values are less sure for that.", "The joined cell has rearranged, moving an atom of Pb in PbCl₂ by 4.0 Å, and another search could end elsewhere.", "The crystals have begun to react or mix, and the values include that. These atoms have lost at least half of their shortest bonds to their own crystal, and are bonded to the other: 1 Pb of PbCl₂ (from Cl to Si) and 2 Cl of PbCl₂ (from Pb to Ca).", "The comparison with measurements had no search of the whole zone, and took every spin–orbit shift from r²SCAN, so it doesn't test how the edges of PbCl₂ are found here.", "Another pair of endings ties with the first, in this ranking or in the potential's alone, so its values could have come first."], "why_null": "Values of valence_offset_eV, conduction_offset_eV, interface_dipole_eV, alignment, other_endings, work_of_separation_J_per_m2, shortest_distance_across_A and bonding that aren't known to be sound are left out."}, "run_times": ["structure search with the learned potential PET-MAD and D3 (230 atoms): 738 s on 16 vCPUs (Intel Xeon).", "r²SCAN+rVV10 potentials and edges of a bulk crystal in our DFT code, 2 runs (12 to 20 atoms): 6 s each on 16 vCPUs (AMD EPYC).", "HSE06 band edges of a bulk crystal in our DFT code (20 atoms): 9 s on 60 vCPUs (AMD EPYC).", "HSE06 band edges of a bulk crystal in our DFT code (12 atoms): 9 s on 16 vCPUs (AMD EPYC).", "r²SCAN+rVV10 relaxation of a slab in our DFT code, 4 runs (90 to 230 atoms): 68 to 3,829 s each on 16 vCPUs (AMD EPYC, Intel Xeon).", "r²SCAN+rVV10 single point of a slab in our DFT code, 3 runs (90 to 230 atoms): 29 to 536 s each on 16 vCPUs (AMD EPYC).", "r²SCAN+rVV10 relaxation of a slab in our DFT code, 2 runs (140 atoms): 595 to 685 s each on 16 vCPUs (AMD EPYC).", "r²SCAN+rVV10 single point of a slab in our DFT code, 2 runs (140 atoms): 297 to 403 s each on 16 vCPUs (AMD EPYC, Intel Xeon).", "HSE06 band edges of Ca₃SiO, at listed points and over the zone, in our DFT code (20 atoms): 14 s on 16 vCPUs (Intel Xeon).", "HSE06 band edges of PbCl₂, at listed points and over the zone, in our DFT code (12 atoms): 16 s on 16 vCPUs (AMD EPYC).", "HSE06 band edges of PbCl₂ over the zone, without and with spin–orbit coupling, each started from r²SCAN, in our DFT code (12 atoms): 79 s on 16 vCPUs (Intel Xeon)."]}